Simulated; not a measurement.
{"series": "Adsorption of SiMe3(NHSiMe3) on H-ended Si", "what_changes": "the face", "about": "These values are gathered from the members' own records, and the series may have further members that aren't given here. A pair of members is compared in the methods that have both. The methods disagree on it if two put it in opposite orders, each by more than any stated margin, and it's otherwise too close to tell if one is within that margin. Signs are counted likewise. A percentage is null where the mean size is within the margin. Agreement between methods doesn't show that they're right.", "quantities": [{"quantity": "adsorption energy, in eV", "methods_and_checks": ["Plane-wave PAW DFT, with one adsorbate in a periodic slab's cell. A learned potential proposed the poses, r²SCAN+rVV10 relaxed the best, and the other functionals took its lowest structure, which they relaxed again on metals and left as it was elsewhere, so another form may be lower in them. Each value is for the lowest structure found in which the adsorbate stays whole, counted from the clean slab and the free adsorbate, and is negative for binding. A member that reacted in every start, or in effect in its lowest structure, is missing. Reactions weren't searched for and no barrier was calculated, so a member with no remark on a lower product may be only metastable too. Members can also differ in their cell, as each one's coverage shows, and unlike surfaces in their slab's thickness and in how fully they're ended."], "members": [{"member": "Si(100)-(2×1), with one H on each dimer atom", "note": "0.8 per nm²; no bond to the surface; its class is unchecked against measurements", "r²SCAN+rVV10": -0.48, "rev-vdW-DF2": -0.49, "RPBE-D3": -0.49, "HSE06-D3": -0.64, "ωB97M-V": -0.6}, {"member": "Si(110), with one H on each top Si atom", "note": "0.8 per nm²; no bond to the surface; its class is unchecked against measurements", "r²SCAN+rVV10": -0.44, "rev-vdW-DF2": -0.46, "RPBE-D3": -0.47, "HSE06-D3": -0.59, "ωB97M-V": -0.54}, {"member": "Si(111), with one H on each top Si atom", "note": "0.9 per nm²; no bond to the surface; its class is unchecked against measurements", "r²SCAN+rVV10": -0.39, "rev-vdW-DF2": -0.43, "RPBE-D3": -0.45, "HSE06-D3": -0.57, "ωB97M-V": -0.51}], "agreement": {"margin": 0.05, "all methods": {"on_each_member's_sign": {"agree": 3, "disagree": 0}, "on_each_pair's_order": {"agree": 0, "disagree": 0, "too_close_to_tell": 3}}, "rev-vdW-DF2 against r²SCAN+rVV10": {"on_each_member's_sign": {"agree": 3, "disagree": 0}, "on_each_pair's_order": {"agree": 1, "disagree": 0, "too_close_to_tell": 2}, "mean_difference": -0.0233, "mean_absolute_difference_as_percent_of_the_mean_size": 5.3, "mean_absolute_difference_in_changes_between_members_as_percent_of_their_mean_size": 33.3}, "RPBE-D3 against r²SCAN+rVV10": {"on_each_member's_sign": {"agree": 3, "disagree": 0}, "on_each_pair's_order": {"agree": 0, "disagree": 0, "too_close_to_tell": 3}, "mean_difference": -0.0333, "mean_absolute_difference_as_percent_of_the_mean_size": 7.6, "mean_absolute_difference_in_changes_between_members_as_percent_of_their_mean_size": 55.6}, "HSE06-D3 against r²SCAN+rVV10": {"on_each_member's_sign": {"agree": 3, "disagree": 0}, "on_each_pair's_order": {"agree": 1, "disagree": 0, "too_close_to_tell": 2}, "mean_difference": -0.163, "mean_absolute_difference_as_percent_of_the_mean_size": 37.4, "mean_absolute_difference_in_changes_between_members_as_percent_of_their_mean_size": 33.3}, "ωB97M-V against r²SCAN+rVV10": {"on_each_member's_sign": {"agree": 3, "disagree": 0}, "on_each_pair's_order": {"agree": 1, "disagree": 0, "too_close_to_tell": 2}, "mean_difference": -0.113, "mean_absolute_difference_as_percent_of_the_mean_size": 26.0, "mean_absolute_difference_in_changes_between_members_as_percent_of_their_mean_size": 22.2}}}]}